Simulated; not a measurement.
{"material": "Fm-3m PbS(100) on P-4m2 AlInAs₂(001) [zincblende (100)]", "family": "junctions of semiconductors and insulators", "design": {"substrate": "AlInAs2", "film": "PbS", "fit": 1}, "method": "One abrupt interface between two stoichiometric slabs in vacuum, at 0 K, with the film strained to the substrate. Indices are on the axes of each space group's standard setting. Each crystal was relaxed beforehand in r²SCAN+rVV10 in VASP. The learned potential PET-MAD ranked its faces and endings, and with D3 chose the arrangement, and but for magnetic metals and some other magnets set the film's thinning and inner displacements and each slab's far face, which DFT holds as they are. r²SCAN+rVV10 in our DFT code (PAW, 480 eV, dipole correction) relaxed up to 6 Å on each side of the interface, and the same atoms of each slab alone, for up to three pairs of endings. The values are those of the pair with the highest work of separation less the cost of its two cuts, which is the potential's less what the bare slabs gain in DFT. Band edges are those of the unstrained bulk crystals in HSE06, plus any spin–orbit shift, lined up by the atoms' potentials in each slab's middle, and followed to the interface along any field there. The spin–orbit shifts of PbS are HSE06's own, on that build. They're how far the whole zone's edges move, against the mean potential, when the coupling is turned on. The spin–orbit shifts of AlInAs₂ are from r²SCAN in VASP.", "check_against_measurements": {"summary": "The valence offsets were compared with published measurements on 103 pairs, whatever face was measured, and the conduction offsets on 40, many of them derived from measured gaps. They were 0.91 and 0.93 eV off (root mean square). Half of the valence offsets were within 0.38 eV, but 19 missed by over 1 eV, and the worst by 3.9 eV. Sorted afterwards, those with a face that is said to be made neutral by a partly filled plane, or with a warning of a field, did no better than predicting no change, and those with a gap of over 6 eV were about 1.2 eV off. The work and the dipole are unchecked. About a fifth of the library was added after this comparison: most of its magnets, ordered alloys and semimetals, every crystal of over 24 atoms, and those with Pr, Nd or a noble gas.", "properties": {"valence offset": {"bar": "missed, with a mean error in a change of 0.92 eV, against a bar of 0.35 and 1.76 for predicting no change", "least_change_taken_as_resolved": "0.95 eV"}, "conduction offset": {"bar": "missed, with a mean error in a change of 0.70 eV, against a bar of 0.35 and 1.42 for predicting no change", "least_change_taken_as_resolved": "0.95 eV"}}}, "known_limit": "Our DFT code often warns that a k-mesh, which is shifted off Γ, lacks the crystal's symmetry. For 107 bulk crystals with that warning, the HSE06 gaps were within 0.1 eV of VASP's. Its effect on the slabs is untested.", "warnings": ["Under this face, AlInAs₂'s ordered cell has planes with unlike shares of In and Al, where a random alloy's are alike. So its bare levels and the values belong to this ordering and ending, and needn't be the alloy's.", "AlInAs₂ is a small ordered cell, which stands for a crystal whose mixed atoms are usually disordered. Its gap and band edges may differ from a random one's by a few tenths of an eV.", "Nothing tests how far the two crystals would react in time, or whether this interface could be grown. Other faces, endings or oxygen contents can give very different values."], "caution": "Some of these results are doubtful; see the notes after them.", "substrate": {"formula": "AlInAs2", "space_group": "P-4m2", "lattice_lengths_A": [4.14, 4.14, 5.898], "face": "(001)", "cells_in_the_ending": 2, "outer_planes_before_relaxing": "In, As₂ at 1.6 Å, Al₂ at 2.9 Å", "on_the_relaxed_bare_face": "each element's outermost atom lies at a depth of 0.0 Å for In, 0.3 Å for As and 1.7 Å for Al", "hse06_gap_eV": 1.4, "r2scan_rvv10_gap_without_spin_orbit_coupling_eV": 1.22, "spin_orbit_coupling_included": true, "bare_ionisation_energy_eV": 4.9, "bare_electron_affinity_eV": 3.51}, "film": {"formula": "PbS", "space_group": "Fm-3m", "lattice_lengths_A": [5.944, 5.944, 5.944], "face": "(100)", "cells_in_the_ending": 1, "outer_planes_before_relaxing": "PbS, PbS at 3.0 Å", "on_the_relaxed_bare_face": "each element's outermost atom lies at a depth of 0.0 Å for Pb and 0.1 Å for S", "note": "The lattice lengths are the unstrained crystal's, and the bare levels the strained film's.", "hse06_gap_eV": 0.3, "r2scan_rvv10_gap_without_spin_orbit_coupling_eV": 0.59, "spin_orbit_coupling_included": true, "bare_ionisation_energy_eV": 4.32, "bare_electron_affinity_eV": 4.02}, "fit": "2 cells of PbS(100) on 2 of AlInAs₂(001), with [010] along [110], in 34.3 Å² and 64 atoms; the film is strained by −1.5% and −1.5% in the plane and +0.7% along its normal", "values": {"valence_offset_eV": 0.1, "conduction_offset_eV": -0.99, "work_of_separation_J_per_m2": 0.78, "shortest_distance_across_A": 2.78, "interface_dipole_eV": -0.48, "alignment": "between types I and II, as the two valence edges are nearly level"}, "standard_errors": {}, "definitions": {"valence_offset_eV": "The film's valence edge less the substrate's.", "conduction_offset_eV": "The film's conduction edge less the substrate's.", "work_of_separation_J_per_m2": "The energy to part the interface into two relaxed slabs, with the film still strained.", "shortest_distance_across_A": "The shortest distance between an atom of the substrate and one of the film.", "interface_dipole_eV": "How far joining raises the film's levels against the substrate's, from where a common vacuum level puts them."}, "search": ["the learned potential PET-MAD, with D3's dispersion, relaxed 32 placings, and has a work of separation of 0.71 J/m² for this one", "AlInAs₂(001) is made neutral by a partly filled outer plane, and ends, before relaxing and in 2 cells of its face, in In, As₂ at 1.6 Å, Al₂ at 2.9 Å", "PbS ends, before relaxing and in one cell of its face, in PbS, PbS at 3.0 Å", "AlInAs₂'s indices are on its ordered cell's axes, and its (001) is the (100) face of its parent zincblende"], "other_endings": [], "bonding": "shortest distance across 2.78 Å (S–In, the film's atom first); contacts within 1.17 times their covalent radii and 0.7 Å of both atoms' shortest: S–In 5.8 per nm² at 2.78 Å, Pb–As 5.8 per nm² at 3.03 Å, Pb–In 5.8 per nm² at 3.26 Å", "structure": {"cell_A": [[4.14, 4.14, 0.0], [-4.14, 4.14, 0.0], [0.0, 0.0, 60.48]], "symbols": "In As As Al Al As As In In As As Al Al As As In In As As Al Al As As In In As As Al Al As As In Pb S Pb S Pb S Pb S Pb S Pb S Pb S Pb S Pb S Pb S Pb S Pb S Pb S Pb S Pb S Pb S", "substrate_atoms": 32, "positions_from_the_learned_potential_A": [[-0.0, 0.01, 7.92], [0.0, 5.82, 8.12], [-0.0, 2.47, 8.12], [-2.07, 6.21, 9.54], [2.07, 6.21, 9.55], [2.09, 4.14, 10.92], [-2.09, 4.14, 10.92], [0.0, 0.0, 12.52], [0.0, 4.14, 12.52], [0.0, 6.21, 14.12], [0.0, 2.07, 14.12], [2.07, 2.07, 15.46], [2.07, 6.21, 15.46], [2.07, 4.14, 16.81], [-2.07, 4.14, 16.81], [0.0, 0.0, 18.41], [0.0, 4.14, 18.41], [0.0, 6.21, 20.02], [0.0, 2.07, 20.02], [2.07, 2.07, 21.36], [2.07, 6.21, 21.36], [2.07, 4.14, 22.71], [-2.07, 4.14, 22.71], [0.0, 0.0, 24.31], [0.0, 4.14, 24.31], [0.0, 6.19, 25.91], [0.0, 2.09, 25.91], [-2.07, 6.21, 27.27], [-2.07, 2.07, 27.27], [2.43, 4.14, 28.64], [-2.44, 4.14, 28.63], [-0.0, 4.15, 29.35], [0.0, 2.05, 52.56], [-2.07, 4.12, 52.5], [-2.07, 4.12, 49.71], [0.01, 2.05, 49.76], [0.0, 2.05, 46.6], [-2.07, 4.12, 46.6], [-2.07, 4.12, 43.61], [0.0, 2.05, 43.61], [0.0, 2.05, 40.62], [-2.07, 4.12, 40.62], [-2.07, 4.12, 37.62], [0.0, 2.05, 37.62], [-0.0, 2.13, 34.62], [-2.08, 4.13, 34.7], [-2.31, 4.14, 31.69], [0.01, 2.34, 31.57], [0.0, 6.19, 52.56], [2.07, 4.12, 52.5], [2.07, 4.12, 49.71], [0.01, 6.19, 49.76], [0.0, 6.19, 46.6], [2.07, 4.12, 46.6], [2.07, 4.12, 43.61], [0.0, 6.19, 43.61], [0.0, 6.19, 40.62], [2.07, 4.12, 40.62], [2.07, 4.12, 37.62], [0.0, 6.19, 37.62], [-0.0, 6.13, 34.62], [2.09, 4.12, 34.7], [2.31, 4.13, 31.69], [-0.01, 5.93, 31.56]], "relaxed_positions_A": [[-0.0, 0.01, 7.92], [0.0, 5.82, 8.12], [-0.0, 2.47, 8.12], [-2.07, 6.21, 9.54], [2.07, 6.21, 9.55], [2.09, 4.14, 10.92], [-2.09, 4.14, 10.92], [0.0, 0.0, 12.52], [0.0, 4.14, 12.52], [0.0, 6.21, 14.12], [0.0, 2.07, 14.12], [2.07, 2.07, 15.46], [2.07, 6.21, 15.46], [2.07, 4.14, 16.81], [-2.07, 4.14, 16.81], [0.0, 0.0, 18.41], [0.0, 4.14, 18.41], [0.0, 6.21, 20.02], [0.0, 2.07, 20.02], [2.07, 2.07, 21.36], [2.07, 6.21, 21.36], [2.07, 4.14, 22.71], [-2.07, 4.14, 22.71], [0.0, 0.0, 24.31], [0.0, 4.14, 24.31], [0.0, 6.19, 25.91], [0.0, 2.09, 25.91], [-2.07, 6.21, 27.27], [-2.07, 2.07, 27.27], [2.43, 4.14, 28.63], [-2.43, 4.14, 28.63], [0.0, 4.14, 29.4], [0.0, 2.06, 52.56], [-2.07, 4.14, 52.49], [-2.07, 4.13, 49.7], [0.01, 2.06, 49.76], [0.0, 2.06, 46.59], [-2.07, 4.13, 46.59], [-2.07, 4.13, 43.6], [0.0, 2.06, 43.6], [0.0, 2.06, 40.61], [-2.07, 4.13, 40.61], [-2.07, 4.13, 37.62], [0.0, 2.06, 37.62], [0.0, 2.14, 34.64], [-2.08, 4.13, 34.7], [-2.35, 4.14, 31.67], [0.0, 2.35, 31.54], [0.0, 6.2, 52.56], [2.07, 4.14, 52.49], [2.07, 4.13, 49.7], [0.01, 6.2, 49.76], [0.0, 6.2, 46.59], [2.07, 4.13, 46.59], [2.07, 4.13, 43.6], [0.0, 6.2, 43.6], [0.0, 6.2, 40.61], [2.07, 4.13, 40.61], [2.07, 4.13, 37.62], [0.0, 6.2, 37.62], [-0.0, 6.13, 34.64], [2.08, 4.13, 34.7], [2.35, 4.14, 31.67], [-0.0, 5.92, 31.54]], "largest_force_eV_per_A": 0.038}, "notes_on_the_results": {"warnings": ["AlInAs₂'s bare levels, and so the dipole, are those of its partly filled plane, and may be far from a real surface's. So may the line-up, where the crystals hardly bond.", "Spin–orbit coupling may close or invert PbS's gap, so its edges may be out by a few tenths of an eV.", "Alone, the slab of AlInAs₂ has rearranged, moving an atom of In by 1.2 Å, much as in the joined cell. Its bare levels are that slab's, and the work is measured against it.", "The comparison with measurements had no search of the whole zone, and took every spin–orbit shift from r²SCAN, so it doesn't test how the edges of PbS are found here."]}, "run_times": ["structure search with the learned potential PET-MAD and D3 (64 atoms): 101 s on 16 vCPUs (Intel Xeon).", "r²SCAN+rVV10 potentials and edges of a bulk crystal in our DFT code, 2 runs (2 to 4 atoms): 4 to 5 s each on 16 vCPUs (AMD EPYC).", "HSE06 band edges of a bulk crystal in our DFT code, 2 runs (2 to 4 atoms): 7 to 8 s each on 16 vCPUs (AMD EPYC).", "r²SCAN+rVV10 relaxation of a slab in our DFT code, 3 runs (32 to 64 atoms): 31 to 209 s each on 16 vCPUs (AMD EPYC).", "r²SCAN+rVV10 single point of a slab in our DFT code, 3 runs (32 to 64 atoms): 20 to 76 s each on 16 vCPUs (AMD EPYC).", "HSE06 band edges of AlInAs₂, at listed points and over the zone, in our DFT code (4 atoms): 10 s on 16 vCPUs (AMD EPYC).", "HSE06 band edges of PbS, at listed points and over the zone, in our DFT code (2 atoms): 9 s on 16 vCPUs (AMD EPYC).", "HSE06 band edges of PbS over the zone, without and with spin–orbit coupling, each started from r²SCAN, in our DFT code (2 atoms): 54 s on 16 vCPUs (Intel Xeon)."]}